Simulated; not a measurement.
{"series": "Interstitials diffusing along the Σ9 (221)[1-10] symmetric tilt boundary of Si (diamond)", "what_changes": "the moving element or its charge", "about": "These values are gathered from the members' own records, and the series may have further members that aren't given here. A pair of members is compared in the methods that have both. The methods disagree on it if two put it in opposite orders, each by more than any stated margin, and it's otherwise too close to tell if one is within that margin. Signs are counted likewise. A percentage is null where the mean size is within the margin. Agreement between methods doesn't show that they're right.", "quantities": [{"quantity": "migration barrier in the easiest direction, in eV", "methods_and_checks": ["r²SCAN forms and saddles in the DFT code, from a learned potential's search, with the other methods as single points on those structures, scaled to their own lattices. They're at 0 K, with one defect in a small periodic cell. Each migration barrier counts from the lowest state in its own cell, so a boundary that binds the mover can have a higher one than the crystal and still carry more. A migration barrier leaves out the cost of forming the defect. A charged cell has no correction for its images. DD-PBE0 is a dielectric-dependent hybrid, whose share of exact exchange, 0.085, is one over r²SCAN's electronic permittivity of the host. Too few measurements could be compared to pass or fail our migration barriers in semiconductors. The mean error of r²SCAN was 1.39 eV for 5 activation energies of guests in polycrystalline Si, two of them of one guest (51% of their size, with 4 of ours too low). A dopant's measured one includes the cost of forming the defect that carries it, which a migration barrier doesn't. Counted instead from the dopant on its site, as we did only afterwards, As's two values are 30 and 33% too low."], "members": [{"member": "H as an interstitial, at charge +1", "r²SCAN": 0.69, "HSE06": 0.72, "DD-PBE0": 0.66, "PBEsol": 0.54}, {"member": "H as an interstitial, at charge 0", "note": "For H as an interstitial, at the boundary: in r²SCAN, HSE06, DD-PBE0 and PBEsol, its highest point along [1-10] has a filled level above the crystal's conduction edge, so the defect's own charge there may not be the cell's.", "r²SCAN": 0.34, "HSE06": 0.35, "DD-PBE0": 0.31, "PBEsol": 0.22}, {"member": "B as an interstitial, or on a site beside an interstitial Si atom, at charge +1", "r²SCAN": 1.3, "HSE06": 1.47, "DD-PBE0": 1.43, "PBEsol": 1.7}, {"member": "B as an interstitial, or on a site beside an interstitial Si atom, at charge 0", "r²SCAN": 1.07, "HSE06": 1.38, "DD-PBE0": 1.24, "PBEsol": 1.24}, {"member": "C as an interstitial, or on a site beside an interstitial Si atom, at charge 0", "r²SCAN": 0.88, "HSE06": 0.87, "DD-PBE0": 0.78, "PBEsol": 0.64}, {"member": "N as an interstitial, or on a site beside an interstitial Si atom, at charge 0", "r²SCAN": 0.93, "HSE06": 1.02, "DD-PBE0": 0.9, "PBEsol": 0.89}, {"member": "O as an interstitial, at charge 0", "r²SCAN": 2.66, "HSE06": 2.82, "DD-PBE0": 2.56, "PBEsol": 2.15}, {"member": "F as an interstitial, at charge 0", "note": "For F as an interstitial, at the boundary: in r²SCAN, HSE06, DD-PBE0 and PBEsol, its highest point along [1-10] has an electron or hole that is spread over the host, so the defect's own charge there isn't the cell's, and its energy depends on the cell's size.", "r²SCAN": 0.3, "HSE06": 0.47, "DD-PBE0": 0.29, "PBEsol": 0.24}, {"member": "Al as an interstitial, or on a site beside an interstitial Si atom, at charge +1", "r²SCAN": 0.69, "HSE06": 0.79, "DD-PBE0": 0.75, "PBEsol": 0.74}, {"member": "Fe as an interstitial, at charge +1", "r²SCAN": 0.46, "HSE06": 0.24, "DD-PBE0": 0.46, "PBEsol": 0.78}, {"member": "Ni as an interstitial, at charge 0", "r²SCAN": 0.33, "HSE06": 0.32, "DD-PBE0": 0.28, "PBEsol": 0.2}, {"member": "Cu as an interstitial, at charge +1", "r²SCAN": 0.23, "HSE06": 0.19, "DD-PBE0": 0.2, "PBEsol": 0.18}, {"member": "As as an interstitial, or on a site beside an interstitial Si atom, at charge 0", "r²SCAN": 0.32, "HSE06": 0.36, "DD-PBE0": 0.26, "PBEsol": 0.09}], "agreement": {"margin": 0.05, "all methods": {"on_each_member's_sign": {"agree": 13, "disagree": 0}, "on_each_pair's_order": {"agree": 58, "disagree": 8, "too_close_to_tell": 12}}, "HSE06 against r²SCAN": {"on_each_member's_sign": {"agree": 13, "disagree": 0}, "on_each_pair's_order": {"agree": 65, "disagree": 4, "too_close_to_tell": 9}, "mean_difference": 0.0615, "mean_absolute_difference_as_percent_of_the_mean_size": 13.3, "mean_absolute_difference_in_changes_between_members_as_percent_of_their_mean_size": 22.2}, "DD-PBE0 against r²SCAN": {"on_each_member's_sign": {"agree": 13, "disagree": 0}, "on_each_pair's_order": {"agree": 69, "disagree": 0, "too_close_to_tell": 9}, "mean_difference": -0.00615, "mean_absolute_difference_as_percent_of_the_mean_size": 7.8, "mean_absolute_difference_in_changes_between_members_as_percent_of_their_mean_size": 13.4}, "PBEsol against r²SCAN": {"on_each_member's_sign": {"agree": 13, "disagree": 0}, "on_each_pair's_order": {"agree": 63, "disagree": 4, "too_close_to_tell": 11}, "mean_difference": -0.0454, "mean_absolute_difference_as_percent_of_the_mean_size": 24.2, "mean_absolute_difference_in_changes_between_members_as_percent_of_their_mean_size": 41.7}}}, {"quantity": "migration barrier in the easiest direction less the perfect crystal's, in eV", "methods_and_checks": ["r²SCAN forms and saddles in the DFT code, from a learned potential's search, with the other methods as single points on those structures, scaled to their own lattices. They're at 0 K, with one defect in a small periodic cell. Each migration barrier counts from the lowest state in its own cell, so a boundary that binds the mover can have a higher one than the crystal and still carry more. A migration barrier leaves out the cost of forming the defect. A charged cell has no correction for its images. DD-PBE0 is a dielectric-dependent hybrid, whose share of exact exchange, 0.085, is one over r²SCAN's electronic permittivity of the host. Too few measurements could be compared to pass or fail our migration barriers in semiconductors. The mean error of r²SCAN was 1.39 eV for 5 activation energies of guests in polycrystalline Si, two of them of one guest (51% of their size, with 4 of ours too low). A dopant's measured one includes the cost of forming the defect that carries it, which a migration barrier doesn't. Counted instead from the dopant on its site, as we did only afterwards, As's two values are 30 and 33% too low."], "members": [{"member": "H as an interstitial, at charge +1", "r²SCAN": 0.21, "HSE06": 0.22, "DD-PBE0": 0.2, "PBEsol": 0.22}, {"member": "H as an interstitial, at charge 0", "note": "For H as an interstitial, at the boundary: in r²SCAN, HSE06, DD-PBE0 and PBEsol, its highest point along [1-10] has a filled level above the crystal's conduction edge, so the defect's own charge there may not be the cell's. For H as an interstitial, in the perfect crystal: in PBEsol, its lowest form has a filled level above the crystal's conduction edge, so the defect's own charge there may not be the cell's. For H as an interstitial, in the perfect crystal: in r²SCAN and PBEsol, its highest point in any direction has a filled level above the crystal's conduction edge, so the defect's own charge there may not be the cell's.", "r²SCAN": -0.05, "HSE06": -0.04, "DD-PBE0": -0.08, "PBEsol": 0.0}, {"member": "B as an interstitial, or on a site beside an interstitial Si atom, at charge +1", "r²SCAN": 0.57, "HSE06": 0.71, "DD-PBE0": 0.6, "PBEsol": 0.57}, {"member": "B as an interstitial, or on a site beside an interstitial Si atom, at charge 0", "note": "For B as an interstitial, or on a site beside an interstitial Si atom, in the perfect crystal: in r²SCAN, HSE06, DD-PBE0 and PBEsol, its lowest form has a filled level above the crystal's conduction edge, so the defect's own charge there may not be the cell's. For B as an interstitial, or on a site beside an interstitial Si atom, in the perfect crystal: in DD-PBE0, the program doubts its electronic state at its lowest form.", "r²SCAN": 0.81, "HSE06": 1.06, "DD-PBE0": 0.85, "PBEsol": 0.51}, {"member": "C as an interstitial, or on a site beside an interstitial Si atom, at charge 0", "r²SCAN": 0.23, "HSE06": 0.13, "DD-PBE0": 0.16, "PBEsol": 0.2}, {"member": "N as an interstitial, or on a site beside an interstitial Si atom, at charge 0", "r²SCAN": 0.38, "HSE06": 0.39, "DD-PBE0": 0.35, "PBEsol": 0.3}, {"member": "F as an interstitial, at charge 0", "note": "For F as an interstitial, at the boundary: in r²SCAN, HSE06, DD-PBE0 and PBEsol, its highest point along [1-10] has an electron or hole that is spread over the host, so the defect's own charge there isn't the cell's, and its energy depends on the cell's size. For F as an interstitial, in the perfect crystal: in r²SCAN, HSE06, DD-PBE0 and PBEsol, its lowest form has a filled level above the crystal's conduction edge, so the defect's own charge there may not be the cell's. For F as an interstitial, in the perfect crystal: in DD-PBE0, the program doubts its electronic state at its lowest form.", "r²SCAN": -0.47, "HSE06": -0.3, "DD-PBE0": -0.43, "PBEsol": -0.57}, {"member": "Al as an interstitial, or on a site beside an interstitial Si atom, at charge +1", "note": "For Al as an interstitial, or on a site beside an interstitial Si atom, in the perfect crystal: the final single point at its highest point in any direction is magnetic, which lowers it by 0.11 eV in r²SCAN, and it wasn't relaxed in that state.", "r²SCAN": -0.52, "HSE06": -0.43, "DD-PBE0": -0.45, "PBEsol": -0.43}, {"member": "Fe as an interstitial, at charge +1", "r²SCAN": -0.15, "HSE06": -0.4, "DD-PBE0": -0.14, "PBEsol": 0.11}, {"member": "Ni as an interstitial, at charge 0", "r²SCAN": 0.2, "HSE06": 0.19, "DD-PBE0": 0.18, "PBEsol": 0.16}, {"member": "Cu as an interstitial, at charge +1", "r²SCAN": 0.16, "HSE06": 0.04, "DD-PBE0": 0.08, "PBEsol": 0.05}, {"member": "As as an interstitial, or on a site beside an interstitial Si atom, at charge 0", "r²SCAN": 0.16, "HSE06": 0.18, "DD-PBE0": 0.05, "PBEsol": -0.15}], "agreement": {"margin": 0.05, "all methods": {"on_each_member's_sign": {"agree": 8, "disagree": 2, "too_close_to_tell": 2}, "on_each_pair's_order": {"agree": 47, "disagree": 8, "too_close_to_tell": 11}}, "HSE06 against r²SCAN": {"on_each_member's_sign": {"agree": 10, "disagree": 0, "too_close_to_tell": 2}, "on_each_pair's_order": {"agree": 54, "disagree": 1, "too_close_to_tell": 11}, "mean_difference": 0.0183, "mean_absolute_difference_as_percent_of_the_mean_size": 30.2, "mean_absolute_difference_in_changes_between_members_as_percent_of_their_mean_size": 35.2}, "DD-PBE0 against r²SCAN": {"on_each_member's_sign": {"agree": 10, "disagree": 0, "too_close_to_tell": 2}, "on_each_pair's_order": {"agree": 57, "disagree": 0, "too_close_to_tell": 9}, "mean_difference": -0.0133, "mean_absolute_difference_as_percent_of_the_mean_size": 13.8, "mean_absolute_difference_in_changes_between_members_as_percent_of_their_mean_size": 14.5}, "PBEsol against r²SCAN": {"on_each_member's_sign": {"agree": 8, "disagree": 2, "too_close_to_tell": 2}, "on_each_pair's_order": {"agree": 50, "disagree": 5, "too_close_to_tell": 11}, "mean_difference": -0.0467, "mean_absolute_difference_as_percent_of_the_mean_size": 35.3, "mean_absolute_difference_in_changes_between_members_as_percent_of_their_mean_size": 39.9}}}, {"quantity": "segregation energy of the lowest state, in eV (negative where it's bound)", "methods_and_checks": ["r²SCAN forms and saddles in the DFT code, from a learned potential's search, with the other methods as single points on those structures, scaled to their own lattices. They're at 0 K, with one defect in a small periodic cell. Each migration barrier counts from the lowest state in its own cell, so a boundary that binds the mover can have a higher one than the crystal and still carry more. A migration barrier leaves out the cost of forming the defect. A charged cell has no correction for its images. DD-PBE0 is a dielectric-dependent hybrid, whose share of exact exchange, 0.085, is one over r²SCAN's electronic permittivity of the host. Too few measurements could be compared to pass or fail our migration barriers in semiconductors. The mean error of r²SCAN was 1.39 eV for 5 activation energies of guests in polycrystalline Si, two of them of one guest (51% of their size, with 4 of ours too low). A dopant's measured one includes the cost of forming the defect that carries it, which a migration barrier doesn't. Counted instead from the dopant on its site, as we did only afterwards, As's two values are 30 and 33% too low."], "members": [{"member": "H as an interstitial, at charge 0", "note": "For H as an interstitial, at the boundary: in r²SCAN, HSE06, DD-PBE0 and PBEsol, its highest point along [1-10] has a filled level above the crystal's conduction edge, so the defect's own charge there may not be the cell's. For H as an interstitial, in the perfect crystal: in PBEsol, its lowest form has a filled level above the crystal's conduction edge, so the defect's own charge there may not be the cell's. For H as an interstitial, in the perfect crystal: in r²SCAN and PBEsol, its highest point in any direction has a filled level above the crystal's conduction edge, so the defect's own charge there may not be the cell's.", "r²SCAN": -0.23, "HSE06": -0.25, "DD-PBE0": -0.21, "PBEsol": -0.19}, {"member": "B as an interstitial, or on a site beside an interstitial Si atom, at charge 0", "note": "For B as an interstitial, or on a site beside an interstitial Si atom, in the perfect crystal: in r²SCAN, HSE06, DD-PBE0 and PBEsol, its lowest form has a filled level above the crystal's conduction edge, so the defect's own charge there may not be the cell's. For B as an interstitial, or on a site beside an interstitial Si atom, in the perfect crystal: in DD-PBE0, the program doubts its electronic state at its lowest form.", "r²SCAN": -1.03, "HSE06": -1.21, "DD-PBE0": -1.06, "PBEsol": -0.83}, {"member": "C as an interstitial, or on a site beside an interstitial Si atom, at charge 0", "r²SCAN": -0.45, "HSE06": -0.47, "DD-PBE0": -0.44, "PBEsol": -0.37}, {"member": "N as an interstitial, or on a site beside an interstitial Si atom, at charge 0", "r²SCAN": -0.46, "HSE06": -0.48, "DD-PBE0": -0.43, "PBEsol": -0.34}, {"member": "O as an interstitial, at charge 0", "r²SCAN": -0.51, "HSE06": -0.5, "DD-PBE0": -0.48, "PBEsol": -0.45}, {"member": "F as an interstitial, at charge 0", "note": "For F as an interstitial, at the boundary: in r²SCAN, HSE06, DD-PBE0 and PBEsol, its highest point along [1-10] has an electron or hole that is spread over the host, so the defect's own charge there isn't the cell's, and its energy depends on the cell's size. For F as an interstitial, in the perfect crystal: in r²SCAN, HSE06, DD-PBE0 and PBEsol, its lowest form has a filled level above the crystal's conduction edge, so the defect's own charge there may not be the cell's. For F as an interstitial, in the perfect crystal: in DD-PBE0, the program doubts its electronic state at its lowest form.", "r²SCAN": -0.7, "HSE06": -0.68, "DD-PBE0": -0.66, "PBEsol": -0.59}, {"member": "Ni as an interstitial, at charge 0", "r²SCAN": -0.25, "HSE06": -0.23, "DD-PBE0": -0.22, "PBEsol": -0.21}, {"member": "As as an interstitial, or on a site beside an interstitial Si atom, at charge 0", "r²SCAN": -1.5, "HSE06": -1.5, "DD-PBE0": -1.37, "PBEsol": -1.23}], "agreement": {"margin": 0.05, "all methods": {"on_each_member's_sign": {"agree": 8, "disagree": 0}, "on_each_pair's_order": {"agree": 24, "disagree": 0, "too_close_to_tell": 4}}, "HSE06 against r²SCAN": {"on_each_member's_sign": {"agree": 8, "disagree": 0}, "on_each_pair's_order": {"agree": 24, "disagree": 0, "too_close_to_tell": 4}, "mean_difference": -0.0237, "mean_absolute_difference_as_percent_of_the_mean_size": 5.7, "mean_absolute_difference_in_changes_between_members_as_percent_of_their_mean_size": 12.6}, "DD-PBE0 against r²SCAN": {"on_each_member's_sign": {"agree": 8, "disagree": 0}, "on_each_pair's_order": {"agree": 24, "disagree": 0, "too_close_to_tell": 4}, "mean_difference": 0.0325, "mean_absolute_difference_as_percent_of_the_mean_size": 6.2, "mean_absolute_difference_in_changes_between_members_as_percent_of_their_mean_size": 9.6}, "PBEsol against r²SCAN": {"on_each_member's_sign": {"agree": 8, "disagree": 0}, "on_each_pair's_order": {"agree": 25, "disagree": 0, "too_close_to_tell": 3}, "mean_difference": 0.115, "mean_absolute_difference_as_percent_of_the_mean_size": 17.9, "mean_absolute_difference_in_changes_between_members_as_percent_of_their_mean_size": 19.3}}}, {"quantity": "activation energy of that mover's dilute flux in the easiest direction less the perfect crystal's, in eV (with the segregation energy counted)", "methods_and_checks": ["r²SCAN forms and saddles in the DFT code, from a learned potential's search, with the other methods as single points on those structures, scaled to their own lattices. They're at 0 K, with one defect in a small periodic cell. Each migration barrier counts from the lowest state in its own cell, so a boundary that binds the mover can have a higher one than the crystal and still carry more. A migration barrier leaves out the cost of forming the defect. A charged cell has no correction for its images. DD-PBE0 is a dielectric-dependent hybrid, whose share of exact exchange, 0.085, is one over r²SCAN's electronic permittivity of the host. Too few measurements could be compared to pass or fail our migration barriers in semiconductors. The mean error of r²SCAN was 1.39 eV for 5 activation energies of guests in polycrystalline Si, two of them of one guest (51% of their size, with 4 of ours too low). A dopant's measured one includes the cost of forming the defect that carries it, which a migration barrier doesn't. Counted instead from the dopant on its site, as we did only afterwards, As's two values are 30 and 33% too low."], "members": [{"member": "H as an interstitial, at charge 0", "note": "For H as an interstitial, at the boundary: in r²SCAN, HSE06, DD-PBE0 and PBEsol, its highest point along [1-10] has a filled level above the crystal's conduction edge, so the defect's own charge there may not be the cell's. For H as an interstitial, in the perfect crystal: in PBEsol, its lowest form has a filled level above the crystal's conduction edge, so the defect's own charge there may not be the cell's. For H as an interstitial, in the perfect crystal: in r²SCAN and PBEsol, its highest point in any direction has a filled level above the crystal's conduction edge, so the defect's own charge there may not be the cell's.", "r²SCAN": -0.27, "HSE06": -0.3, "DD-PBE0": -0.29, "PBEsol": -0.19}, {"member": "B as an interstitial, or on a site beside an interstitial Si atom, at charge 0", "note": "For B as an interstitial, or on a site beside an interstitial Si atom, in the perfect crystal: in r²SCAN, HSE06, DD-PBE0 and PBEsol, its lowest form has a filled level above the crystal's conduction edge, so the defect's own charge there may not be the cell's. For B as an interstitial, or on a site beside an interstitial Si atom, in the perfect crystal: in DD-PBE0, the program doubts its electronic state at its lowest form.", "r²SCAN": -0.22, "HSE06": -0.15, "DD-PBE0": -0.2, "PBEsol": -0.32}, {"member": "C as an interstitial, or on a site beside an interstitial Si atom, at charge 0", "r²SCAN": -0.22, "HSE06": -0.34, "DD-PBE0": -0.28, "PBEsol": -0.18}, {"member": "N as an interstitial, or on a site beside an interstitial Si atom, at charge 0", "r²SCAN": -0.08, "HSE06": -0.09, "DD-PBE0": -0.08, "PBEsol": -0.04}, {"member": "F as an interstitial, at charge 0", "note": "For F as an interstitial, at the boundary: in r²SCAN, HSE06, DD-PBE0 and PBEsol, its highest point along [1-10] has an electron or hole that is spread over the host, so the defect's own charge there isn't the cell's, and its energy depends on the cell's size. For F as an interstitial, in the perfect crystal: in r²SCAN, HSE06, DD-PBE0 and PBEsol, its lowest form has a filled level above the crystal's conduction edge, so the defect's own charge there may not be the cell's. For F as an interstitial, in the perfect crystal: in DD-PBE0, the program doubts its electronic state at its lowest form.", "r²SCAN": -1.17, "HSE06": -0.98, "DD-PBE0": -1.09, "PBEsol": -1.17}, {"member": "Ni as an interstitial, at charge 0", "r²SCAN": -0.05, "HSE06": -0.04, "DD-PBE0": -0.05, "PBEsol": -0.05}, {"member": "As as an interstitial, or on a site beside an interstitial Si atom, at charge 0", "r²SCAN": -1.34, "HSE06": -1.32, "DD-PBE0": -1.32, "PBEsol": -1.38}], "agreement": {"margin": 0.05, "all methods": {"on_each_member's_sign": {"agree": 5, "disagree": 0, "too_close_to_tell": 2}, "on_each_pair's_order": {"agree": 17, "disagree": 2, "too_close_to_tell": 2}}, "HSE06 against r²SCAN": {"on_each_member's_sign": {"agree": 6, "disagree": 0, "too_close_to_tell": 1}, "on_each_pair's_order": {"agree": 17, "disagree": 0, "too_close_to_tell": 4}, "mean_difference": 0.0186, "mean_absolute_difference_as_percent_of_the_mean_size": 13.4, "mean_absolute_difference_in_changes_between_members_as_percent_of_their_mean_size": 19.0}, "DD-PBE0 against r²SCAN": {"on_each_member's_sign": {"agree": 6, "disagree": 0, "too_close_to_tell": 1}, "on_each_pair's_order": {"agree": 17, "disagree": 0, "too_close_to_tell": 4}, "mean_difference": 0.00571, "mean_absolute_difference_as_percent_of_the_mean_size": 6.0, "mean_absolute_difference_in_changes_between_members_as_percent_of_their_mean_size": 8.5}, "PBEsol against r²SCAN": {"on_each_member's_sign": {"agree": 5, "disagree": 0, "too_close_to_tell": 2}, "on_each_pair's_order": {"agree": 17, "disagree": 0, "too_close_to_tell": 4}, "mean_difference": 0.00286, "mean_absolute_difference_as_percent_of_the_mean_size": 9.0, "mean_absolute_difference_in_changes_between_members_as_percent_of_their_mean_size": 12.1}}}]}